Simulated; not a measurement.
{"property": "structure and energy of a dislocation's core", "host": "C", "host_structure": "diamond-cubic", "dislocation": "perfect screw dislocation", "burgers_vector": "1/2⟨110⟩, 2.52 Å long", "line": "⟨110⟩", "form": "another bonding, which relaxed from the start 'shuffle set, in the middle of a six-membered ring' (rings as seen along the line)", "series": "The perfect screw dislocation by host and by form, and the dislocations of diamond.", "cell": "A periodic cell of 576 atoms, 10.1 Å long along the line, has two straight dislocations of opposite sign. Each lies 10 Å from the nearest other, and the cell was strained to cancel its mean stress, except along the line. They were begun undissociated, and the cell is too small for widely split partials.", "method": "Plane-wave PAW DFT, at 0 K, with no vibrations or spin–orbit coupling. Every run has a cutoff of 330 eV (the middle of its fade, and below the program's default for many elements) and Gaussian smearing of 0.01 eV. r²SCAN relaxed the structures, at its own lattice. The values in HSE06 and a dielectric-dependent r²SCAN hybrid (17.3% exact exchange, which is 1/ε∞ in r²SCAN) are single points on those. Each supercell's energy follows the DFT code's search for lower electronic states, magnetic ones included. Forces are under 0.005 eV/Å on a 1×1×1 k-mesh that is shifted by a quarter step. The final energies and bands are on Γ-centred meshes, of 1×1×4 in r²SCAN, and 1×1×2 in HSE06 and the dielectric-dependent r²SCAN hybrid.", "search": "Classical potentials, fitted to other crystals of this sort or to this one, relaxed 7580 starts from elasticity, some after heating. DFT relaxed 2 of their low or well-known forms. It also relaxed 3 from further searches in this crystal or its relatives, by DFT or with a potential's help. The learned potential PET-MAD then relaxed 320 random leaps from the lowest, and DFT relaxed 1 of its other forms. Only neutral cells of this period were tried.", "definition": "Energies are for each Å of one dislocation, as the mean of the two. The excess is over the same atoms in the perfect crystal, and depends on this cell. The core's energy is that less the array's anisotropic elastic energy, such that a lone dipole of width d along x has 2 E_core + 2 K ln(d/b). So it depends on the choice of b as the core's radius. The excess volume is the cell's over the crystal's for the same atoms, at the crystal's length along the line. It includes the change that would cancel the relaxation's leftover stress, by linear elasticity. Forms are compared by the core's energy, with r²SCAN's elastic energies in every method.", "known_errors": "This kind of calculation missed its check against measurements. Only 4 of 11 HSE06 level depths were within a factor of 1.5 (median error 61%), and those of partials in CdTe, ZnSe and GaN, which charge each other in these cells, were 680–850% too deep. r²SCAN matched 9 of 11 imaged forms, no better than guessing, missing AlN's edge and GaN's mixed core. Two spacings in CdTe were 1% and 11% too wide. Energies and bond lengths are unchecked. For the lowest forms of 12 partials and Lomer dislocations, a cell with 1.8 times the atoms changed the core's energy by 0.005 eV/Å (2%) on average, and the array's HSE06 gap by 0.05 eV (5%). Split and metallic cores can change several times as much. In 19 random cases, twice as many leaps from another seed found a lower form twice, by up to 0.015 eV/Å (4%), and once missed the first search's, by 0.07 eV/Å (12%). In 58 tests of r²SCAN, PBEsol and RPBE on small cells, these settings gave forces within 0.5% of those at 600 eV with the default cores.", "doubts": ["Some of these results are doubtful; see the notes after them."], "excess_energy_eV_per_ang": {"r²SCAN": 3.423, "HSE06": 3.538, "dielectric-dependent r²SCAN hybrid": 3.554}, "agreement": "They span 0.131 eV/Å, or 4% of their mean size.", "in_r²SCAN": {"core_energy_eV_per_ang": 1.755, "elastic_energy_eV_per_ang": 1.669, "prefactor_K_eV_per_ang": 1.703, "excess_volume_ang3_per_ang": 1.7, "crystal": {"lattice_ang": {"a": 3.56}, "stiffness_GPa": {"C11": 1115, "C12": 120, "C44": 589}}}, "forms": {"energy_over_r²SCAN's_lowest_form_eV_per_ang": {"a bonding from a further search, split or spread over 5 Å": {"r²SCAN": 0.0, "HSE06": 0.0, "dielectric-dependent r²SCAN hybrid": 0.0}, "glide set, reconstructed with a double period": {"r²SCAN": 0.183, "HSE06": 0.182, "dielectric-dependent r²SCAN hybrid": 0.179}, "another bonding, which relaxed from the start 'shuffle set, in the middle of a six-membered ring' (rings as seen along the line)": {"r²SCAN": 0.34, "HSE06": 0.372, "dielectric-dependent r²SCAN hybrid": 0.329}}, "agreement": "No method puts another form more than 0.005 eV/Å below r²SCAN's lowest."}, "Kohn_Sham_levels": {"about": "In eV above the perfect crystal's valence edge, as the potential at the atoms farthest from the cores places it, and at the mesh's k-points. Each lowest_empty_level includes any fall that r²SCAN finds on a mesh with 3×3 points across the line, which catches valleys away from Γ. They include the shifts from the array's strain. Where has_gap is false, bands overlap or are partly filled. bands has up to four filled and four empty ones that reach into the gap (in a magnetic cell each is one spin's), each as its lowest and highest level, its filling, and at its end nearest mid-gap its shares within 2.3 bonds of each core (where an even spread gives 0.11).", "r²SCAN": {"crystal's_gap": 4.38, "highest_filled_level": 1.06, "lowest_empty_level": 2.31, "has_gap": true, "sum_of_the_moments'_sizes_muB": 3.68}, "HSE06": {"crystal's_gap": 5.29, "highest_filled_level": 1.4, "lowest_empty_level": 2.96, "has_gap": true, "sum_of_the_moments'_sizes_muB": 3.2, "bands": [[0.74, 1.36, 1.0, 0.46, 0.46], [0.74, 1.36, 1.0, 0.46, 0.46], [0.74, 1.4, 1.0, 0.45, 0.44], [0.74, 1.4, 1.0, 0.45, 0.45], [2.99, 3.15, 0.0, 0.45, 0.46], [2.99, 3.15, 0.0, 0.46, 0.46], [3.02, 3.15, 0.0, 0.46, 0.45], [3.02, 3.15, 0.0, 0.46, 0.46]]}, "dielectric-dependent r²SCAN hybrid": {"crystal's_gap": 5.59, "highest_filled_level": 1.05, "lowest_empty_level": 3.61, "has_gap": true, "sum_of_the_moments'_sizes_muB": 4.08}}, "structure_in_r²SCAN": {"about": "z is along the line, and y normal to {111}. The atoms nearest to a core are given as element, x, y and z in Å from its middle, and Löwdin charge in e (less the cell's mean). Atoms count as bonded within 1.2 times the crystal's bond.", "cell_ang": [[13.32, -12.36, 1.62], [13.03, 12.36, -1.17], [0.0, 0.0, 10.07]], "one of the two cores": {"period_ang": 5.03, "in_10.07_ang_of_line": {"rings_of_3_4_5_or_7_atoms": {}, "atoms_without_their_four_usual_neighbours": {"C bonded to 3 C": 8}}, "shortest_and_longest_bonds_ang": {"C–C": [1.34, 1.72]}, "least_and_greatest_bond_angle_deg": [99, 121], "least_and_greatest_Voronoi_volume_percent_over_the_crystal's": [-1.3, 12.4], "atoms": ["C 0.57 -0.31 0.94 -0.01", "C 0.57 -0.31 5.97 -0.01", "C 0.57 -0.31 8.49 -0.01", "C 0.57 -0.31 3.45 -0.01", "C -0.53 0.46 0.90 -0.01", "C -0.53 0.46 5.94 -0.01", "C -0.53 0.46 8.45 -0.01", "C -0.53 0.46 3.42 -0.01", "C 0.47 -1.77 5.74 0.00", "C 0.47 -1.77 0.70 0.00", "C 0.47 -1.77 3.22 0.00", "C 0.47 -1.77 8.25 0.00", "C -1.87 -0.14 1.12 0.00", "C -1.87 -0.14 6.16 0.00", "C -1.87 -0.14 8.68 0.00", "C -1.87 -0.14 3.64 0.00", "C 1.91 0.28 8.73 0.00", "C 1.91 0.28 6.22 0.00", "C 1.91 0.28 3.70 0.00", "C 1.91 0.28 1.18 0.00", "C -0.43 1.92 0.67 0.00", "C -0.43 1.92 3.18 0.00", "C -0.43 1.92 5.70 0.00", "C -0.43 1.92 8.22 0.00", "C -1.01 -2.23 0.35 0.00", "C -1.01 -2.23 5.39 0.00", "C -1.01 -2.23 2.87 0.00", "C -1.01 -2.23 7.90 0.00", "C -1.80 -1.68 8.99 0.00", "C -1.80 -1.68 3.96 0.00", "C -1.80 -1.68 6.47 0.00", "C -1.80 -1.68 1.44 0.00", "C 1.83 1.83 1.48 0.00", "C 1.83 1.83 4.00 0.00", "C 1.83 1.83 9.03 0.00", "C 1.83 1.83 6.51 0.00", "C 1.05 2.37 0.37 0.00", "C 1.05 2.37 7.92 0.00", "C 1.05 2.37 2.89 0.00", "C 1.05 2.37 5.41 0.00"]}}, "notes_on_the_results": {"doubts": ["The lowest form found is the glide-set core with one bond turned in each period. Its two dislocations lie off even spacing. "]}, "run_times": ["r²SCAN relaxations of a clean dipole's atoms and cell, in the DFT code, 4 runs (576 atoms): 492 to 2,807 s each on 8 vCPUs (AMD EPYC, Intel Xeon).", "r²SCAN band edges of a clean dipole, in the DFT code, 2 runs (576 atoms): 63 to 121 s each on 16 vCPUs (AMD EPYC).", "r²SCAN band edges of a clean dipole, in the DFT code (576 atoms): 32 s on one H100.", "r²SCAN single point of a clean dipole, with a search for lower electronic states, in the DFT code (576 atoms): 675 s on 16 vCPUs (Intel Xeon).", "HSE06 single point of a clean dipole, with a search for lower electronic states, in the DFT code (576 atoms): 24 s on one H100.", "dielectric-dependent r²SCAN hybrid single point of a clean dipole, with a search for lower electronic states, in the DFT code (576 atoms): 26 s on one H100.", "a search for other forms of the cores, with the learned potential PET-MAD, 2 runs (576 atoms): 1,324 to 1,433 s each on 16 vCPUs (AMD EPYC).", "r²SCAN single point of the perfect supercell, with a search for lower electronic states, in the DFT code (576 atoms): 198 s on 16 vCPUs (AMD EPYC).", "HSE06 single point of the perfect supercell, with a search for lower electronic states, in the DFT code (576 atoms): 17 s on one H100.", "dielectric-dependent r²SCAN hybrid single point of the perfect supercell, with a search for lower electronic states, in the DFT code (576 atoms): 23 s on one H100."]}